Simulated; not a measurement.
{"formula": "TaPd4Pt4", "space_group": "I4/mmm", "property": "orbital make-up of the electronic states", "method": {"name": "r²SCAN, with Löwdin's projections of the states", "program": "our DFT code", "known_error": "In our tests on 61 crystals, our DFT code and VASP agreed within 0.05 eV on a centre and 1 point on a share nine times in ten, but another choice of orbitals often changes a share by 10 to 60% of itself, and typically moves a centre by 0.1 eV, or by 0.3 for an early metal's d and 0.7 for a metal's p."}, "notes": ["Our DFT code projects the states on free atoms' orbitals, made orthogonal by Löwdin's method, and our own script averages over energy, so counts and shares are approximate.", "A shell's centre is the mean energy of the middle 80% of its filled states, over all its element's atoms, and its marks are the means around their 10% and 90% points. Its count includes its share of the bonds, so a formally empty shell has one too.", "Energies are from the Fermi level, and states are counted down to −12 eV, or −17 for Ta 5d. A shell may have gaps between its marks, so its centre is a mean and needn't be a level. Weight in a distant band can pull a mark far out, and the centre too.", "Densities of states are of both spins, and are converged to about 5%, except beside narrow peaks and in dips. Those at the Fermi level are averaged over about 0.1 eV, so beside a steep edge they take in its tail.", "The rest of the states lies in shells that aren't named, such as most elements' outer s, or in no orbital, as between the atoms. Most metals' empty p shells aren't projected on, so their neighbours' counts and shares take in part of that weight.", "These states are calculated without spin–orbit coupling, which would split Pt 5d and Ta 5d."], "structure": {"cell": {"a": 8.339, "c": 3.947}, "sites": [["Ta", "2a", 0, 0, 0], ["Pd", "8i", 0.3303, 0, 0], ["Pt", "8h", 0.3369, 0.3369, 0]], "relaxed_in": "r²SCAN", "starting_structure": "a guess, made by putting other elements into another crystal's structure, and relaxing or resizing it with learned potentials"}, "values": {"filled_shells": {"Ta 5d": {"electrons_per_atom": 3.6, "centre_eV": -3.82, "lower_mark_eV": -6.2, "upper_mark_eV": -1.2}, "Pd 4d": {"electrons_per_atom": 9.2, "centre_eV": -2.91, "lower_mark_eV": -5.3, "upper_mark_eV": -0.9}, "Pt 5d": {"electrons_per_atom": 9.0, "centre_eV": -3.4, "lower_mark_eV": -5.7, "upper_mark_eV": -0.8}}, "states_at_the_fermi_level_per_eV_per_atom": 0.93, "mean_states_per_eV_per_atom_in_ranges_from_the_fermi_level": {"−1.5 to 0 eV": 1.21, "−0.3 to 0 eV": 1.14, "0 to 0.3 eV": 0.62, "0 to 1.5 eV": 0.45}, "shares_at_the_fermi_level_percent": {"Pt 5d": 45, "Pd 4d": 43, "Ta 5d": 3, "the rest": 8}, "states_at_the_fermi_level_per_eV_per_atom_of_its_element": {"Ta 5d": 0.25, "Pd 4d": 0.91, "Pt 5d": 0.95}}, "ground_state": {"method": "r²SCAN", "program": "our DFT code", "energy_above_hull_meV_per_atom": 0, "magnetic_order": "none"}, "notes_on_the_results": {"notes": ["Within 1.5 eV of the Fermi level the density of states, per eV and atom and averaged over about 0.1 eV, is highest (1.63) at the lower end of that range. Within 1.5 eV of the Fermi level it is lowest (0.32) at +0.95 eV."]}, "run_times": {"this_property": ["Our DFT code, r²SCAN single point with density of states (9 atoms, 10×10×10 k-mesh, 18×18×18 k-mesh for the density of states): 32 s on 16 vCPUs (AMD EPYC)."]}}